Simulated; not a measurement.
{"series": "Ideal strengths of rutile-type RuO2", "what_changes": "the load", "about": "These values are gathered from the members' own records, and the series may have further members that aren't given here. A pair of members is compared in the methods that have both. The methods disagree on it if two put it in opposite orders, each by more than any stated margin, and it's otherwise too close to tell if one is within that margin. Signs are counted likewise. A percentage is null where the mean size is within the margin. Agreement between methods doesn't show that they're right.", "quantities": [{"quantity": "the peak stress, in GPa", "methods_and_checks": [{"for": ["tension along [0 0 1]", "tension along [1 0 0]", "tension along [1 1 0]"], "about": "The ideal strength is the first peak of the true stress against the engineering strain, along a path that keeps the cell's periodicity and the symmetry that the load leaves. It is an upper bound for a crystal with no defects, and real ones usually fail far below it. Each functional followed its own path in VASP 6.6.1 (a patched build). On the cases calculated so far, the main method missed its check against published measurements, most of them taken from abstracts or at second hand: the limit in tension should be at least the strength of the best whiskers, nanowires and sheets, and was 2.4 times that at the median of 31 axes. But it was over 10% below in 5, mostly fcc metals along [1 1 0], whose measurements are themselves doubtful. Over all, the order was right in 84% of the pairs whose measurements differ by over 30%."}, {"for": ["shear on (0 0 1) along [0 1 0]", "shear on (0 1 0) along [0 0 1]", "shear on (1 1 0) along [0 0 1]"], "about": "The ideal strength is the first peak of the true stress against the engineering strain, along a path that keeps the cell's periodicity and the symmetry that the load leaves. It is an upper bound for a crystal with no defects, and real ones usually fail far below it. Each functional followed its own path in VASP 6.6.1 (a patched build). On the cases calculated so far, the main method missed its check against published measurements, most of them taken from abstracts or at second hand: a crystal's lowest limit in shear differed from the stress at an indenter's first pop-in by 38% (1.9 GPa) at the median of 22 crystals, and was the higher in 12, and the order was right in 83% of the pairs whose measurements differ by over 30%."}], "members": [{"member": "tension along [0 0 1]", "note": "In r²SCAN the path becomes unstable at about 13.3% strain and 49.0 GPa, which is 84% of its highest stress, by a soft phonon at Γ. Beyond that the crystal would leave this path. It may fail there, or turn into a less symmetric form that carries more, which wasn't followed. That order isn't included.", "r2SCAN": 58.2, "PBEsol": 58.5, "RPBE": 45.8}, {"member": "tension along [1 0 0]", "note": "In r²SCAN the path becomes unstable at about 15.4% strain and 27.8 GPa, which is 60% of its highest stress, by a soft phonon at q = (0.5, 0.5, 0.5). Beyond that the crystal would leave this path. It may fail there, or turn into a less symmetric form that carries more, which wasn't followed. At the highest stress, r²SCAN has a state with moments of up to 1.37 μB that is 21.0 meV an atom lower. On the same structure its stress is about 42.7 GPa, against 46.5 without spin. That order isn't included.", "r2SCAN": 46.5, "PBEsol": 46.6, "RPBE": 35.7}, {"member": "tension along [1 1 0]", "note": "In r²SCAN the path becomes unstable at about 4.3% strain and 17.3 GPa, which is 61% of its highest stress, by a soft phonon at q = (0, 0, 0.5). Beyond that the crystal would leave this path. It may fail there, or turn into a less symmetric form that carries more, which wasn't followed. At the highest stress, r²SCAN has a state with moments of up to 0.8 μB that is 12.0 meV an atom lower. On the same structure its stress is about 13.0 GPa, against 28.4 without spin. That order isn't included.", "r2SCAN": 28.4, "PBEsol": 21.3, "RPBE": 21.2}, {"member": "shear on (0 0 1) along [0 1 0]", "note": "That order isn't included.", "r2SCAN": 35.6, "PBEsol": 32.7, "RPBE": 32.6}, {"member": "shear on (0 1 0) along [0 0 1]", "note": "In r²SCAN the path becomes unstable at about 25.5% strain and 27.9 GPa, which is 97% of its highest stress, by a soft phonon at q = (0.5, 0.5, 0.5). Beyond that the crystal would leave this path. It may fail there, or turn into a less symmetric form that carries more, which wasn't followed. At the highest stress, r²SCAN has a state with moments of up to 0.21 μB that is 1.0 meV an atom lower. On the same structure its stress is about 26.7 GPa, against 28.7 without spin. That order isn't included.", "r2SCAN": 28.7, "PBEsol": 28.0, "RPBE": 23.3}, {"member": "shear on (1 1 0) along [0 0 1]", "note": "In r²SCAN the path becomes unstable at about 24.7% strain and 27.4 GPa, which is 92% of its highest stress, by a soft phonon at q = (0.5, 0.5, 0.5). Beyond that the crystal would leave this path. It may fail there, or turn into a less symmetric form that carries more, which wasn't followed. At the highest stress, r²SCAN has a state with moments of up to 1.12 μB that is 11.6 meV an atom lower. On the same structure its stress is about 25.5 GPa, against 29.8 without spin. That order isn't included.", "r2SCAN": 29.8, "PBEsol": 28.9, "RPBE": 23.7}], "agreement": {"margin": 0.2, "all methods": {"on_each_member's_sign": {"agree": 6, "disagree": 0}, "on_each_pair's_order": {"agree": 15, "disagree": 0}}, "PBEsol against r2SCAN": {"on_each_member's_sign": {"agree": 6, "disagree": 0}, "on_each_pair's_order": {"agree": 15, "disagree": 0}, "mean_difference": -1.87, "mean_absolute_difference_as_percent_of_the_mean_size": 5.3, "mean_absolute_difference_in_changes_between_members_as_percent_of_their_mean_size": 22.2}, "RPBE against r2SCAN": {"on_each_member's_sign": {"agree": 6, "disagree": 0}, "on_each_pair's_order": {"agree": 15, "disagree": 0}, "mean_difference": -7.48, "mean_absolute_difference_as_percent_of_the_mean_size": 19.8, "mean_absolute_difference_in_changes_between_members_as_percent_of_their_mean_size": 30.9}}}, {"quantity": "the strain at the peak, in per cent", "methods_and_checks": [{"for": ["tension along [0 0 1]", "tension along [1 0 0]", "tension along [1 1 0]"], "about": "The ideal strength is the first peak of the true stress against the engineering strain, along a path that keeps the cell's periodicity and the symmetry that the load leaves. It is an upper bound for a crystal with no defects, and real ones usually fail far below it. Each functional followed its own path in VASP 6.6.1 (a patched build). On the cases calculated so far, the main method missed its check against published measurements, most of them taken from abstracts or at second hand: the limit in tension should be at least the strength of the best whiskers, nanowires and sheets, and was 2.4 times that at the median of 31 axes. But it was over 10% below in 5, mostly fcc metals along [1 1 0], whose measurements are themselves doubtful. Over all, the order was right in 84% of the pairs whose measurements differ by over 30%."}, {"for": ["shear on (0 0 1) along [0 1 0]", "shear on (0 1 0) along [0 0 1]", "shear on (1 1 0) along [0 0 1]"], "about": "The ideal strength is the first peak of the true stress against the engineering strain, along a path that keeps the cell's periodicity and the symmetry that the load leaves. It is an upper bound for a crystal with no defects, and real ones usually fail far below it. Each functional followed its own path in VASP 6.6.1 (a patched build). On the cases calculated so far, the main method missed its check against published measurements, most of them taken from abstracts or at second hand: a crystal's lowest limit in shear differed from the stress at an indenter's first pop-in by 38% (1.9 GPa) at the median of 22 crystals, and was the higher in 12, and the order was right in 83% of the pairs whose measurements differ by over 30%."}], "members": [{"member": "tension along [0 0 1]", "note": "In r²SCAN the path becomes unstable at about 13.3% strain and 49.0 GPa, which is 84% of its highest stress, by a soft phonon at Γ. Beyond that the crystal would leave this path. It may fail there, or turn into a less symmetric form that carries more, which wasn't followed. That order isn't included.", "r2SCAN": 21.2, "PBEsol": 20.0, "RPBE": 18.9}, {"member": "tension along [1 0 0]", "note": "In r²SCAN the path becomes unstable at about 15.4% strain and 27.8 GPa, which is 60% of its highest stress, by a soft phonon at q = (0.5, 0.5, 0.5). Beyond that the crystal would leave this path. It may fail there, or turn into a less symmetric form that carries more, which wasn't followed. At the highest stress, r²SCAN has a state with moments of up to 1.37 μB that is 21.0 meV an atom lower. On the same structure its stress is about 42.7 GPa, against 46.5 without spin. That order isn't included.", "r2SCAN": 27.5, "PBEsol": 28.8, "RPBE": 25.0}, {"member": "tension along [1 1 0]", "note": "In r²SCAN the path becomes unstable at about 4.3% strain and 17.3 GPa, which is 61% of its highest stress, by a soft phonon at q = (0, 0, 0.5). Beyond that the crystal would leave this path. It may fail there, or turn into a less symmetric form that carries more, which wasn't followed. At the highest stress, r²SCAN has a state with moments of up to 0.8 μB that is 12.0 meV an atom lower. On the same structure its stress is about 13.0 GPa, against 28.4 without spin. That order isn't included.", "r2SCAN": 9.4, "PBEsol": 6.9, "RPBE": 8.8}, {"member": "shear on (0 0 1) along [0 1 0]", "note": "That order isn't included.", "r2SCAN": 33.7, "PBEsol": 31.5, "RPBE": 36.0}, {"member": "shear on (0 1 0) along [0 0 1]", "note": "In r²SCAN the path becomes unstable at about 25.5% strain and 27.9 GPa, which is 97% of its highest stress, by a soft phonon at q = (0.5, 0.5, 0.5). Beyond that the crystal would leave this path. It may fail there, or turn into a less symmetric form that carries more, which wasn't followed. At the highest stress, r²SCAN has a state with moments of up to 0.21 μB that is 1.0 meV an atom lower. On the same structure its stress is about 26.7 GPa, against 28.7 without spin. That order isn't included.", "r2SCAN": 27.1, "PBEsol": 26.1, "RPBE": 24.5}, {"member": "shear on (1 1 0) along [0 0 1]", "note": "In r²SCAN the path becomes unstable at about 24.7% strain and 27.4 GPa, which is 92% of its highest stress, by a soft phonon at q = (0.5, 0.5, 0.5). Beyond that the crystal would leave this path. It may fail there, or turn into a less symmetric form that carries more, which wasn't followed. At the highest stress, r²SCAN has a state with moments of up to 1.12 μB that is 11.6 meV an atom lower. On the same structure its stress is about 25.5 GPa, against 29.8 without spin. That order isn't included.", "r2SCAN": 28.9, "PBEsol": 28.0, "RPBE": 25.2}], "agreement": {"margin": 2.0, "all methods": {"on_each_member's_sign": {"agree": 6, "disagree": 0}, "on_each_pair's_order": {"agree": 12, "disagree": 0, "too_close_to_tell": 3}}, "PBEsol against r2SCAN": {"on_each_member's_sign": {"agree": 6, "disagree": 0}, "on_each_pair's_order": {"agree": 12, "disagree": 0, "too_close_to_tell": 3}, "mean_difference": -1.08, "mean_absolute_difference_as_percent_of_the_mean_size": 6.2, "mean_absolute_difference_in_changes_between_members_as_percent_of_their_mean_size": 15.9}, "RPBE against r2SCAN": {"on_each_member's_sign": {"agree": 6, "disagree": 0}, "on_each_pair's_order": {"agree": 12, "disagree": 0, "too_close_to_tell": 3}, "mean_difference": -1.57, "mean_absolute_difference_as_percent_of_the_mean_size": 9.5, "mean_absolute_difference_in_changes_between_members_as_percent_of_their_mean_size": 25.0}}}]}